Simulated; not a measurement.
{"material": "P-3m1 SbTe(0001) on Pnma LaGaO₃(110)", "family": "junctions of semiconductors and insulators", "design": {"substrate": "LaGaO3", "film": "SbTe", "fit": 1}, "method": "Our DFT code. r²SCAN+rVV10 with PAW at 480 eV and a dipole correction, on two stoichiometric slabs that meet at one interface, in vacuum. A metal's slab is about 12 Å thick, and another's about 18 to 22 Å, or less in the densest crystals. The learned potential PET-MAD, with D3, thins the strained film, relaxes each slab's far face, and searches the placings of a few stored endings. It moves a magnetic metal, and some other magnets, only as a whole, and those thin as a usual metal does. For up to three pairs of endings, DFT then relaxes up to 6 Å on each side of the interface, with the rest of the film rigid, and the same atoms of each slab alone. The values are those of the pair with the highest work of separation less the cost of its two cuts, which is the potential's less what the bare slabs gain in DFT. Band edges are the unstrained bulk crystals' in HSE06, plus spin–orbit shifts from r²SCAN in VASP where an element is as heavy as Cu (in a magnet, only with Se, Br, Te or I). They are lined up by the atoms' potentials in each slab's middle, and followed to the interface along any field there. Where a metal's carriers enter r²SCAN's own bands, they are read just behind the relaxed atoms. The crystals were relaxed once beforehand in VASP's r²SCAN+rVV10, and PET-MAD ranked their faces.", "check_against_measurements": {"summary": "The valence offsets were compared with published measurements on 103 pairs, whatever face was measured, and the conduction offsets on 40, many of them derived from measured gaps. They were 0.91 and 0.93 eV off (root mean square). Half of the valence offsets were within 0.38 eV, but 19 missed by over 1 eV, and the worst by 3.9 eV. Sorted afterwards, those with a face that is said to be made neutral by a partly filled plane, or with a warning of a field, did no better than predicting no change, and those with a gap of over 6 eV were about 1.2 eV off. The work and the dipole are unchecked. About a fifth of the library was added after this comparison: most of its magnets, ordered alloys and semimetals, every crystal of over 24 atoms, and those with Pr, Nd or a noble gas.", "properties": {"valence offset": {"bar": "missed, with a mean error in a change of 0.92 eV, against a bar of 0.35 and 1.76 for predicting no change", "least_change_taken_as_resolved": "0.95 eV"}, "conduction offset": {"bar": "missed, with a mean error in a change of 0.70 eV, against a bar of 0.35 and 1.42 for predicting no change", "least_change_taken_as_resolved": "0.95 eV"}}}, "no_result": "The band edges of bulk SbTe couldn't be calculated, so no DFT was run on the interface. The electrons did not reach self-consistency.", "run_times": ["r²SCAN+rVV10 potentials and edges of a bulk crystal in our DFT code, 2 runs (12 to 20 atoms): 6 s each on 16 vCPUs (AMD EPYC).", "HSE06 band edges of a bulk crystal in our DFT code (20 atoms): 12 s on 60 vCPUs (AMD EPYC).", "HSE06 band edges of a bulk crystal in our DFT code (12 atoms): 38 s on 16 vCPUs (AMD EPYC).", "structure search with the learned potential PET-MAD and D3 (264 atoms): 1,907 s on 16 vCPUs (AMD EPYC)."]}